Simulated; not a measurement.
{"formula": "Ba3Ca2Ge2N6", "space_group": "C2/c", "property": "dielectric response", "method": {"name": "r²SCAN perturbation theory, at 0 K", "program": "dft", "known_error": "In our tests against measurements, in r²SCAN, electronic permittivities of main-group and closed-shell compounds were typically 4% too high (65 crystals), and static ones under 20 were 4% off (85, mostly measured at room temperature)."}, "notes": ["The indices and the reflectance, at normal incidence, hold well below the gap and above the vibrations, and the polarisability is by Clausius and Mossotti's relation. A single permittivity is a mean over directions, and the single index and the reflectance follow from the mean electronic permittivity. The principal indices are listed lowest first, and the birefringence is their spread.", "Tensors have x along a and y in the plane of a and b, and a Born tensor is that of the atom at its site's listed position, with a row for each direction of the field. An element's sites are numbered in the structure's order.", "The listed frequencies are harmonic, at Γ and transverse, with each degenerate set given once. Stability away from Γ wasn't calculated.", "The remaining notes are on the crystal's structure and ground state.", "The gap in r²SCAN is typically 20 to 30% too narrow, by our tests."], "caution": "Some of these results are doubtful; see the notes after them.", "structure": {"cell": {"a": 10.241, "b": 6.894, "c": 13.647, "beta": 101.2}, "sites": [["Ba", "4e", 0, 0.1021, 0.25], ["Ba", "8f", 0.0571, 0.2373, 0.992], ["Ca", "8f", 0.152, 0.4325, 0.7187], ["Ge", "8f", 0.2194, 0.3584, 0.4181], ["N", "8f", 0.0547, 0.4653, 0.3682], ["N", "8f", 0.164, 0.0957, 0.6673], ["N", "8f", 0.2088, 0.081, 0.4432]], "relaxed_in": "r²SCAN", "starting_structure": "a guess, made by putting other elements into another crystal's structure, and relaxing or resizing it with learned potentials"}, "values": {"static_permittivity": 19.7, "electronic_permittivity": 5.5, "ionic_permittivity": 14.2, "refractive_index": 2.35, "principal_refractive_indices": [2.326, 2.343, 2.369], "birefringence": 0.043, "reflectance_below_the_gap": 0.162, "electronic_polarisability_Å3_per_formula_unit": 33.9, "static_permittivity_tensor": [[22.2, 0, -0.2], [0, 17.6, 0], [-0.2, 0, 19.3]], "electronic_permittivity_tensor": [[5.55, 0, -0.09], [0, 5.49, 0], [-0.09, 0, 5.47]], "born_charges_e": [{"site": "Ba1", "mean": 2.69, "tensor": [[2.69, 0, -0.16], [0, 2.42, 0], [-0.15, 0, 2.96]]}, {"site": "Ba2", "mean": 2.65, "tensor": [[2.6, -0.02, -0.2], [-0.15, 3.19, -0.21], [-0.09, -0.14, 2.15]]}, {"site": "Ca", "mean": 2.23, "tensor": [[2.27, -0.36, 0.13], [-0.37, 1.86, 0.45], [0, 0.52, 2.56]]}, {"site": "Ge", "mean": 2.57, "tensor": [[2.77, -0.2, -0.06], [-0.18, 2.1, -0.77], [-0.11, -0.78, 2.84]]}, {"site": "N1", "mean": -2.98, "tensor": [[-3.23, 0.68, -0.31], [0.5, -2.81, 0.08], [-0.28, 0.12, -2.89]]}, {"site": "N2", "mean": -2.96, "tensor": [[-3.32, -0.34, 0.55], [-0.35, -2.52, 0.41], [0.64, 0.52, -3.03]]}, {"site": "N3", "mean": -2.86, "tensor": [[-2.43, -0.24, -0.04], [-0.25, -3.04, 0.2], [-0.1, 0.28, -3.11]]}], "infrared_active_frequencies_cm-1": [47, 49, 72, 81, 82, 95, 114, 116, 128, 140, 145, 165, 165, 171, 216, 230, 245, 261, 272, 276, 294, 321, 348, 364, 371, 391, 403, 415, 505, 507, 524, 592, 647, 662, 696, 713], "permittivity_that_each_adds": [0.23, 0.26, 0.23, 1.16, 2.69, 0.0, 2.07, 0.32, 0.22, 0.34, 0.24, 1.17, 0.55, 0.04, 0.14, 0.03, 0.76, 0.0, 0.03, 0.17, 0.15, 0.04, 0.39, 0.61, 0.41, 0.07, 0.51, 0.02, 0.43, 0.02, 0.34, 0.0, 0.4, 0.0, 0.08, 0.04], "other_optical_frequencies_cm-1": [51, 67, 75, 78, 89, 93, 99, 106, 116, 135, 145, 158, 166, 178, 181, 189, 203, 228, 232, 256, 264, 292, 297, 301, 315, 333, 334, 348, 355, 432, 453, 508, 510, 590, 591, 653, 661, 719, 721], "highest_polar_longitudinal_frequency_cm-1": 740}, "ground_state": {"method": "r²SCAN", "program": "dft", "energy_above_hull_meV_per_atom": 0, "magnetic_order": "none"}, "notes_on_the_results": {"notes": ["The k-mesh may be coarse for the vibrations. It wasn't refined further, since a small error in their forces would change the static permittivity by under 4%.", "Of the 14.2 that the ions add to the mean permittivity, 2.69 comes from the vibration at 82 cm⁻¹ (kinetic energy 43% Ba, 26% Ge and 23% N), 2.07 from that at 114 cm⁻¹ (36% Ba, 33% Ge and 22% N) and 1.17 from that at 165 cm⁻¹ (38% Ba, 37% Ge and 23% N). The lowest vibration that adds 0.1 or more is at 47 cm⁻¹ (88% Ba), and adds 0.23. The polar vibrations' mean frequency, weighted by what each adds and taken over inverse squares, is 111 cm⁻¹.", "The lowest optical vibration's kinetic energy is 88% Ba, and the highest one's 94% N.", "The structure's symmetry forbids piezoelectricity."]}, "run_times": {"this_property": ["r²SCAN DFPT Γ-point phonons, permittivity and Born charges with their ground state (26 atoms, 32 k-points, further k-points of its own for the field's response): 70 s on 16 vCPUs (AMD EPYC)."]}}